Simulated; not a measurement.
{"property": "structure and energy of a dislocation's core", "host": "BAs", "host_structure": "zinc-blende", "dislocation": "Lomer edge dislocation", "burgers_vector": "1/2⟨110⟩, 3.38 Å long", "line": "⟨110⟩", "glide_plane": "{001}", "form": "first core: a bonding that a classical potential proposed, split or spread over 5 Å; second core: a bonding that a classical potential proposed, split or spread over 6 Å", "series": "The Lomer edge dislocation by host and by form, and the dislocations of BAs.", "cell": "A periodic cell of 280 atoms, 6.8 Å long along the line, has two straight dislocations of opposite sign. Each lies 14 Å from the nearest other, and the cell was strained to cancel its mean stress, except along the line. The two cores are chemically unlike, and can carry opposite charges, which shifts each one's electrostatic potential.", "method": "Plane-wave PAW DFT, at 0 K, with no vibrations or spin–orbit coupling. Every run has a cutoff of 330 eV (the middle of its fade, and below the program's default for many elements), with the DFT code's larger frozen core for As, and Gaussian smearing of 0.01 eV. r²SCAN relaxed the structures, at its own lattice. The values in HSE06 and a dielectric-dependent r²SCAN hybrid (10.7% exact exchange, which is 1/ε∞ in r²SCAN) are single points on those. Each supercell's energy follows the DFT code's search for lower electronic states, magnetic ones included. Forces are under 0.005 eV/Å on a 1×1×2 k-mesh that is shifted by a quarter step. The final energies and bands are on Γ-centred meshes, of 1×1×6 in r²SCAN, and 1×1×4 in HSE06 and the dielectric-dependent r²SCAN hybrid.", "search": "Classical potentials, fitted to other crystals of this sort or to this one, relaxed 2848 starts from elasticity, some after heating. DFT relaxed 3 of their low or well-known forms. The learned potential PET-MAD then relaxed 320 random leaps from the lowest, and DFT relaxed 1 of its other forms. Any that then split widely, glided or reacted with its partner is left out, though it may be lower. Only neutral, stoichiometric cells of this period were tried.", "definition": "Energies are for each Å of one dislocation, as the mean of the two. The excess is over the same atoms in the perfect crystal, and depends on this cell. The core's energy is that less the array's anisotropic elastic energy, such that a lone dipole of width d along x has 2 E_core + 2 K ln(d/b). So it depends on the choice of b as the core's radius. The excess volume is the cell's over the crystal's for the same atoms, at the crystal's length along the line. Forms are compared by the core's energy, with r²SCAN's elastic energies in every method.", "known_errors": "This kind of calculation missed its check against measurements. Only 4 of 11 HSE06 level depths were within a factor of 1.5 (median error 61%), and those of partials in CdTe, ZnSe and GaN, which charge each other in these cells, were 680–850% too deep. r²SCAN matched 9 of 11 imaged forms, no better than guessing, missing AlN's edge and GaN's mixed core. Two spacings in CdTe were 1% and 11% too wide. Energies and bond lengths are unchecked. For the lowest forms of 12 partials and Lomer dislocations, a cell with 1.8 times the atoms changed the core's energy by 0.005 eV/Å (2%) on average, and the array's HSE06 gap by 0.05 eV (5%). Split and metallic cores can change several times as much. In 19 random cases, twice as many leaps from another seed found a lower form twice, by up to 0.015 eV/Å (4%), and once missed the first search's, by 0.07 eV/Å (12%). In 58 tests of r²SCAN, PBEsol and RPBE on small cells, these settings gave forces within 0.5% of those at 600 eV with the default cores.", "doubts": ["Some of these results are doubtful; see the notes after them."], "excess_energy_eV_per_ang": {"r²SCAN": 1.932, "HSE06": 1.99, "dielectric-dependent r²SCAN hybrid": 2.004}, "in_r²SCAN": {"core_energy_eV_per_ang": 0.595, "elastic_energy_eV_per_ang": 1.337, "prefactor_K_eV_per_ang": 0.94, "excess_volume_ang3_per_ang": 4.1, "crystal": {"lattice_ang": {"a": 4.785}, "stiffness_GPa": {"C11": 289, "C12": 66, "C44": 157}}}, "forms": {"energy_over_r²SCAN's_lowest_form_eV_per_ang": {"5/7 ring (rings as seen along the line)": {"r²SCAN": 0.0, "HSE06": 0.0, "dielectric-dependent r²SCAN hybrid": 0.0}, "first core: a bonding that a classical potential proposed, split or spread over 5 Å; second core: a bonding that a classical potential proposed, split or spread over 6 Å": {"r²SCAN": 0.286, "HSE06": 0.306, "dielectric-dependent r²SCAN hybrid": 0.307}}, "caution": "Some of these results are doubtful; see the notes after them.", "notes_on_the_results": {"caution": ["The forms' two cores ended from 17 to 22 Å apart along x. The elastic term makes up for that only roughly: one 60° core of Si differed by 0.06 eV/Å (18%) between 17 and 21 Å."]}}, "Kohn_Sham_levels": {"about": "In eV above the perfect crystal's valence edge, as the potential at the atoms farthest from the cores places it, and at the mesh's k-points. They include the shifts from the array's strain. Where has_gap is false, bands overlap or are partly filled. bands has up to four filled and four empty ones that reach into the gap (in a magnetic cell each is one spin's), each as its lowest and highest level, its filling, and at its end nearest mid-gap its shares within 2.3 bonds of the first core and the second core (where an even spread gives 0.11).", "r²SCAN": {"crystal's_gap": 1.4, "highest_filled_level": 0.11, "lowest_empty_level": 0.15, "has_gap": false, "sum_of_the_moments'_sizes_muB": 0.88}, "HSE06": {"crystal's_gap": 1.84, "highest_filled_level": 0.27, "lowest_empty_level": 0.27, "has_gap": false, "sum_of_the_moments'_sizes_muB": 0.79, "bands": [[-0.44, 0.09, 1.0, 0.07, 0.39], [-0.01, 0.32, 0.75, 0.01, 0.46], [0.17, 0.27, 0.98, 0.79, 0.01], [0.2, 0.4, 0.27, 0.81, 0.08], [1.11, 1.21, 0.0, 0.83, 0.0], [1.6, 1.73, 0.0, 0.55, 0.01], [1.61, 1.74, 0.0, 0.61, 0.01]]}, "dielectric-dependent r²SCAN hybrid": {"crystal's_gap": 1.9, "highest_filled_level": 0.17, "lowest_empty_level": 0.35, "has_gap": false, "sum_of_the_moments'_sizes_muB": 1.31}}, "structure_in_r²SCAN": {"about": "z is along the line, and y normal to {001}. The atoms nearest to a core are given as element, x, y and z in Å from its middle, and Löwdin charge in e (less the cell's mean). Atoms count as bonded within 1.2 times the crystal's bond, and like ones that share no unlike neighbour within 1.22 times their covalent radii's sum and 1.4 bonds (1.5 if both lack a neighbour).", "cell_ang": [[17.36, -17.03, -1.67], [16.41, 17.03, 1.68], [0.0, 0.0, 6.77]], "first core": {"period_ang": 6.77, "in_6.77_ang_of_line": {"rings_of_3_4_5_or_7_atoms": {"5": 6, "7": 6}, "atoms_without_their_four_usual_neighbours": {"As bonded to 1 As and 3 B": 4, "B bonded to 1 As and 2 B": 2, "B bonded to 3 As and 1 B": 2}}, "shortest_and_longest_bonds_ang": {"B–As": [1.96, 2.34], "B–B": [1.69, 1.7], "As–As": [2.53, 2.56]}, "least_and_greatest_bond_angle_deg": [88, 137], "least_and_greatest_Voronoi_volume_percent_over_the_crystal's": [-10.7, 21.0], "electron's_potential_energy_around_it_over_the_far_atoms'_eV": -0.18, "atoms": ["B -0.08 0.14 4.24 -0.27", "B -0.07 0.15 5.93 -0.27", "B 1.14 -0.73 3.47 -0.49", "B 1.14 -0.73 6.70 -0.49", "As -1.87 0.77 6.71 0.59", "As -1.88 0.77 3.46 0.59", "As 0.95 -1.88 1.70 0.52", "As 1.09 -2.08 5.08 0.60", "B -2.12 1.82 1.70 -0.58", "As 2.98 0.39 3.41 0.58", "As 2.98 0.39 6.76 0.58", "B -2.30 1.93 5.08 -0.60", "B -0.90 -3.08 1.70 -0.49", "B -0.85 -3.13 5.09 -0.48", "B -3.21 -0.74 6.77 -0.55", "B -3.21 -0.74 3.41 -0.55", "As -0.79 3.29 1.70 0.55", "As -0.84 3.30 5.08 0.54", "As -2.88 -1.93 1.70 0.52", "As -2.87 -1.96 5.09 0.51", "B 3.12 1.58 1.70 -0.53", "B 3.14 1.61 5.08 -0.54", "As 1.72 3.12 5.08 0.49", "As 1.73 3.12 1.70 0.48"]}, "second core": {"period_ang": 6.77, "in_6.77_ang_of_line": {"rings_of_3_4_5_or_7_atoms": {"5": 6, "7": 6}, "atoms_without_their_four_usual_neighbours": {"As bonded to 1 As and 3 B": 2, "As bonded to 2 As and 1 B": 2, "B bonded to 3 As and 1 B": 4}}, "shortest_and_longest_bonds_ang": {"B–As": [1.96, 2.4], "B–B": [1.86, 1.9], "As–As": [2.31, 2.42]}, "least_and_greatest_bond_angle_deg": [80, 143], "least_and_greatest_Voronoi_volume_percent_over_the_crystal's": [-12.7, 37.2], "electron's_potential_energy_around_it_over_the_far_atoms'_eV": 0.1, "atoms": ["As -0.40 -0.27 5.59 0.24", "As 0.16 0.74 0.95 0.13", "B 1.59 -0.30 5.12 -0.61", "B 1.65 -0.34 1.70 -0.62", "As 1.70 -1.40 3.41 0.62", "As -1.79 1.57 5.07 0.47", "As 1.86 -1.51 0.03 0.61", "As -1.87 1.53 1.69 0.49", "B 0.06 -2.65 3.41 -0.50", "B 0.10 -2.68 0.03 -0.50", "As 2.79 1.29 5.10 0.56", "B -1.49 2.70 3.36 -0.54", "B -1.79 -2.52 3.42 -0.47", "B -1.79 -2.56 0.04 -0.45", "As 2.91 1.27 1.71 0.55", "B -1.60 2.77 6.76 -0.52", "B -3.45 0.22 5.09 -0.55", "B -3.47 0.17 1.71 -0.56", "B 2.51 2.48 3.39 -0.51", "B 2.51 2.50 0.01 -0.49", "As -3.41 -1.05 3.41 0.52", "As -3.42 -1.06 0.02 0.50", "As 0.46 3.70 3.36 0.46", "As 0.44 3.74 6.75 0.47", "As 0.60 -3.76 1.74 0.60", "As 0.60 -3.76 5.10 0.59"]}}, "notes_on_the_results": {"doubts": ["In r²SCAN this cell has little or no gap, so its energy and structure may depend on the few k-points along the line, and a hybrid's gap or moments there can be false.", "A core is split or spread over 6 Å, so its parts lie nearer to the other dislocation than its middle does, and its energy depends on this cell more than a compact one's.", "The DFT code warned of excitonic_instability in HSE06.", "The DFT code warned of uneven_filling in the dielectric-dependent r²SCAN hybrid.", "So whatever happens over about 5 Å from a core may owe more to the cell than to a lone dislocation."]}, "run_times": ["r²SCAN relaxations of a clean dipole's atoms and cell, in the DFT code, 4 runs (280 atoms): 650 to 2,802 s each on 8 vCPUs (AMD EPYC).", "r²SCAN band edges of a clean dipole, in the DFT code, 2 runs (280 atoms): 118 to 144 s each on 16 vCPUs (AMD EPYC).", "r²SCAN band edges of a clean dipole, in the DFT code (280 atoms): 39 s on one H100.", "r²SCAN single point of a clean dipole, with a search for lower electronic states, in the DFT code (280 atoms): 261 s on 16 vCPUs (AMD EPYC).", "HSE06 single point of a clean dipole, with a search for lower electronic states, in the DFT code (280 atoms): 34 s on one H100.", "dielectric-dependent r²SCAN hybrid single point of a clean dipole, with a search for lower electronic states, in the DFT code (280 atoms): 35 s on one H100.", "a search for other forms of the cores, with the learned potential PET-MAD, 2 runs (280 atoms): 460 to 522 s each on 16 vCPUs (AMD EPYC).", "r²SCAN single point of the perfect supercell, with a search for lower electronic states, in the DFT code (280 atoms): 100 s on 16 vCPUs (AMD EPYC).", "HSE06 single point of the perfect supercell, with a search for lower electronic states, in the DFT code (280 atoms): 22 s on one H200.", "dielectric-dependent r²SCAN hybrid single point of the perfect supercell, with a search for lower electronic states, in the DFT code (280 atoms): 28 s on one H200."]}